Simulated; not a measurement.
{"property": "local vibrational modes of a defect", "host": "bixbyite Y₂O₃", "formula": "Y2O3", "defect": "Al on a site of Y paired with Zr on a site of Y", "symbol": "Al_Y–Zr_Y", "charge": "+1", "space_group_of_the_host": "Ia-3", "series": ["Local modes of Al on a site of Y paired with another defect, in bixbyite Y₂O₃", "Local modes of Al_Y–Zr_Y in bixbyite Y₂O₃, by charge", "Local modes of Al_Y–Zr_Y(+1) across hosts"], "method": "Every value is calculated by DFT, and not measured, in the plane-wave PAW program VASP 6.6.1, and is in the meta-GGA r²SCAN unless it's under another method's name. The cell has 80 sites, on the lattice of r²SCAN in our DFT code, with one mean-value k-point, a cutoff of 500 eV and the PAW files Al, O_GW_new, Y_sv and Zr_sv_GW. Its charge has a uniform background, and its forces no correction for that. Each run began with a rough one in PBEsol, from neutral atoms, whose mismatch in charge can set off a BRMIX warning there. The form and spin that it starts from were the lowest at this charge in HSE06, in a search of many sites, shapes and spins in our DFT code, on an earlier build, in which this charge is stable for some Fermi levels. That leaves out states whose carrier spreads into the host's bands. Such a search misses a lower form in about 4% of cases. r²SCAN relaxed that start, and moved the light atom (Al#1) by ±0.02 Å along three axes. The other force constants began as the perfect supercell's in r²SCAN, with guessed springs for new bonds. Those that a local mode needs were then calculated, by further moves along it, until at least 95% of it lay along calculated moves. That analysis is by our own code. To compare methods, the screened hybrid HSE06 and the GGAs PBEsol and RPBE were each set to relax the defect in that cell, and to move it there along the highest of those modes, up to three (only the highest of a degenerate set), allowing for a small change in their shape. All keep that one lattice. Each method's own would change its values. There is no dispersion term, spin–orbit coupling, temperature or zero-point expansion of the lattice.", "lab_check": "For modes of heavier atoms, r²SCAN passed a check against 45 measured lines in semiconductors, with none in an oxide. It found no mode for one. Its harmonic values of the rest were 2.0% off on average and 9% at worst, and its changes between defects in one host were 8% off, with the right sign in 269 of the 270 that were over 3%. HSE06 was about 2% off, and PBEsol and RPBE 3 to 4% too low. Over both H and heavier atoms, 45 isotope shifts were 4.6% off. Most of the measured lines were read in abstracts, reviews and tables, and no mode in a gap of the host's bands was among them.", "known_error": "In 95 defects in oxides, nitrides and other crystals with wide gaps, a cell of about twice this size changed local modes by 0.5% on average and 2.6% at most, but for one that relaxed otherwise. A 2×2×2 k-mesh changed those of about 120 defects by 0.2% on average and 3% at most. Harder PAW files at 950 eV changed 115 defects' modes by 0.5% on average and 7% at most. Moving every atom changed three defects' by at most 0.2%. A mode near a band's edge can count as local in one cell and not in another, and one can be missed if it's weakly localised, above all in a gap, or if it lies mostly on a displaced neighbour. Under 1,000 cm⁻¹ HSE06's values, which come from its forces, are now and then rough. ", "definitions": "A local mode here lies outside the perfect crystal's phonon bands (over 1% above their top, or in a gap and 2.5% clear of them), and has at least 30% of its kinetic energy on the light atoms and their neighbours. The defect's other atoms may have modes of their own, which are given apart, and only where they were calculated and lie over 2% above the bands. The point group is that of the atoms within about 3 Å of the defect, to 0.05 Å. Modes that it makes degenerate are given as one, at their mean, since the cell's shape and its k-points can split them, and can lower the point group too. Wavenumbers are harmonic unless they're called anharmonic, and are for each element's commonest isotope. Whether a mode shows in infrared absorption or Raman scattering isn't calculated. A light atom's force constants and own wavenumbers are with every other atom held, along its three principal axes, and aren't lines of a spectrum. Its quartiles are those of the wavenumbers among which its kinetic energy along that axis is shared once all atoms move. Inside the host's bands these are rough, since they rest mostly on the perfect crystal's force constants, and are no sharp lines. A small v is a vacancy.", "notes": ["In the search r²SCAN preferred a somewhat different structure, so in r²SCAN this one may be metastable."], "structure_in_r²SCAN": {"shape": "One Zr lies on a 6-fold site of Y, with 6 O at 2.01 to 2.22 Å. One Al lies 0.51 Å from a 6-fold site of Y, with 4 O at 1.81 to 1.91 Å. Those two atoms are 4.03 Å apart.", "point_group": "C1", "atoms_Å": {"Al#1": "0.000 0.000 0.000", "O#2": "1.343 0.963 -0.743", "O#3": "-0.855 -1.262 -0.996", "O#4": "1.017 -0.813 1.325", "O#5": "-1.264 1.315 -0.558", "Zr#6": "-2.586 0.077 3.090"}, "largest_force_left_eV/Å": 0.008}, "electrons_in_r²SCAN": {"net_spin_μB": 0, "least_gap_within_one_spin_at_the_k_point_eV": 4.82, "energies_of_other_net_spins_above_it_unrelaxed_eV": {"2 μB": 4.84}}, "top_of_the_host's_phonon_bands_in_r²SCAN": "619 cm⁻¹, from the force constants of a perfect cell of 160 sites. Those lack the long-range field of the longest longitudinal optical waves, which may lie higher, or in a gap. Without that field a gap among the optical bands can also close, and a mode in it then isn't listed.", "local_modes": [{"r²SCAN_wavenumber_cm⁻¹": 679, "degeneracy": 1, "lies": "10% above the host's phonon bands", "motion": "It mainly stretches O#2–Al#1.", "shares_of_its_kinetic_energy": {"O#2": 0.47, "Al#1": 0.26, "O#3": 0.06}, "moves_for_a_longest_of_1": {"Al#1": "-0.42 -0.37 0.03", "O#2": "0.79 0.44 -0.43", "O#3": "0.14 0.28 0.13", "O#4": "0.10 -0.05 0.13", "O#5": "-0.09 0.11 -0.01"}, "changes_of_bonds_with_those_moves": {"Al#1–O#2": 1.52, "Al#1–O#3": -0.77, "Al#1–O#4": 0.22, "Al#1–O#5": 0.13}, "direction_of_Al#1's_move": "5° from a ⟨110⟩ direction", "isotopes_in_r²SCAN": [{"change": "¹⁸O in place of ¹⁶O at O#2", "no_value": "It then mixes with other modes, or no longer counts as local."}], "by_method_cm⁻¹": {"r²SCAN": 679, "HSE06": 674, "PBEsol": 646, "RPBE": 656}, "methods'_range_as_%_of_their_mean": 4.9}, {"r²SCAN_wavenumber_cm⁻¹": 656, "degeneracy": 1, "lies": "6% above the host's phonon bands", "motion": "It's mostly a motion of other atoms, with under a tenth of its kinetic energy on Al#1.", "shares_of_its_kinetic_energy": {"O#3": 0.5, "O#2": 0.15, "Al#1": 0.1, "O#5": 0.09}, "moves_for_a_longest_of_1": {"Al#1": "0.11 0.18 0.27", "O#2": "0.44 0.17 -0.28", "O#3": "-0.24 -0.84 -0.48", "O#4": "0.04 -0.12 0.09", "O#5": "-0.30 0.30 -0.02"}, "changes_of_bonds_with_those_moves": {"Al#1–O#2": 0.47, "Al#1–O#3": 1.28, "Al#1–O#5": 0.44}, "isotopes_in_r²SCAN": [{"change": "¹⁸O in place of ¹⁶O at O#3", "wavenumber_cm⁻¹": 639, "shift_cm⁻¹": -17.6}], "by_method_cm⁻¹": {"r²SCAN": 656, "HSE06": 654, "PBEsol": 626, "RPBE": 638}, "methods'_range_as_%_of_their_mean": 4.7}], "modes_above_the_bands_on_the_defect's_other_atoms": [{"r²SCAN_wavenumber_cm⁻¹": 687, "atom_with_the_largest_share": "O (44%), 3.2 Å from the nearest light atom, with Zr at 2.01 Å, Y at 2.22 Å and Y at 2.29 Å"}], "light_atoms_in_r²SCAN": [{"atom": "Al#1", "neighbours_Å": {"O#2": 1.812, "O#3": 1.821, "O#4": 1.857, "O#5": 1.907}, "principal_axes": [{"axis": "0.75 0.62 0.23", "force_constant_eV/Å²": 23.2, "own_wavenumber_cm⁻¹": 483, "quartiles_cm⁻¹": [250, 460, 660]}, {"axis": "-0.30 0.62 -0.72", "force_constant_eV/Å²": 19.8, "own_wavenumber_cm⁻¹": 447, "quartiles_cm⁻¹": [280, 450, 540]}, {"axis": "0.59 -0.47 -0.65", "force_constant_eV/Å²": 13.2, "own_wavenumber_cm⁻¹": 365, "quartiles_cm⁻¹": [220, 280, 450]}]}], "bonds_by_method_Å": {"mean from Al#1 to O#2, O#3 and O#4": {"r²SCAN": 1.83, "HSE06": 1.831, "PBEsol": 1.846, "RPBE": 1.844}}, "host_crystal": {"primitive_cell_Å": ["5.3045 5.3045 5.3045", "5.3045 -5.3045 -5.3045", "-5.3045 5.3045 -5.3045"], "supercell_matrices": {"80 sites": [[1, 0, 1], [0, 1, 1], [-1, -1, 0]]}}, "run_times": ["r²SCAN relaxation, force constants and local modes, in VASP, in the small cell (80 atoms): 4,852 s on 16 vCPUs (AMD EPYC).", "HSE06 relaxation and displacements, in VASP, in the small cell (80 atoms): 4,993 s on 32 vCPUs (AMD EPYC).", "PBEsol relaxation and displacements, in VASP, in the small cell (80 atoms): 1,011 s on 16 vCPUs (AMD EPYC).", "RPBE relaxation and displacements, in VASP, in the small cell (80 atoms): 767 s on 16 vCPUs (AMD EPYC).", "r²SCAN single point at another spin, in VASP, in the small cell (80 atoms): 360 s on 16 vCPUs (AMD EPYC)."]}